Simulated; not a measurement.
{"formula": "UScPt6", "space_group": "P4/mmm", "property": "plasma frequency and Fermi velocity", "method": {"name": "r²SCAN", "program": "The DFT code and BoltzTraP2 26.3.1", "known_error": "In our tests on 28 metals, its plasma frequencies missed the measured ones by 13% in the median and were mostly too high, most of all in the magnets Fe and FeSn, at 1.7 and 2.6 times the measured."}, "notes": ["BoltzTraP2 interpolated the bands from 6540 irreducible k-points. The sums over the Fermi surface are at 300 K, without spin–orbit coupling, averaged over magnetic domains. The plasma frequency is Drude's, unscreened. All electrons are taken to have one mean free path λ, which isn't calculated. Correlations that make electrons heavier are left out.", "In reality an actinide's 5f bands are much changed by spin–orbit coupling and by correlation, which are left out, so these figures are only a rough guide wherever those bands reach the Fermi level.", "These are the figures of the magnetic order that is given, and can change much with that order.", "The remaining notes are on the crystal's structure and ground state.", "A partly filled 5f shell has several states in r²SCAN, and a calculation can end in one that is up to 0.1 eV per atom above the lowest, with another gap and another ranking of the magnetic orders. In our tests, r²SCAN's volumes for metals with moments on uranium ran from 4% too small to 7% too large.", "DFT can miss strong correlation in the 5f bands of uranium, so the real states at the Fermi level may be quite different.", "r²SCAN can give a metal moments that are too large, or that the real one lacks, and can choose the wrong order."], "caution": "The crystal's structure or ground state is in some doubt; see the notes after the results.", "values": {"plasma_frequency_eV": 2.53, "rms_fermi_velocity_1e5_m_per_s": 3.18, "resistivity_times_mean_free_path_1e-16_ohm_m2": 28.5, "lowest_plasma_frequency_eV": 2.5, "highest_plasma_frequency_eV": 2.58, "resistivity_times_mean_free_path_along_best_axis_1e-16_ohm_m2": 27.9, "resistivity_times_mean_free_path_along_worst_axis_1e-16_ohm_m2": 29.7}, "structure": {"cell": {"a": 5.741, "c": 4.074}, "sites": [["U", "1a", 0, 0, 0], ["Sc", "1c", 0.5, 0.5, 0], ["Pt", "2f", 0, 0.5, 0], ["Pt", "4k", 0.2532, 0.2532, 0.5]], "relaxed_in": "r²SCAN", "starting_structure": "a guess, made by putting other elements into another crystal's structure, and relaxing or resizing it with learned potentials"}, "ground_state": {"method": "r²SCAN", "program": "dft", "energy_above_hull_meV_per_atom": 0, "magnetic_order": "antiferromagnetic", "kind_of_order_is_decided_in_this_method": false}, "notes_on_the_results": {"notes": ["The plasma frequency is 2.50 eV in the ab plane and 2.58 along c, with a root mean square of 2.53. On their own k-mesh, these sums have 0.41 states per eV and atom at the Fermi level.", "The resistivity times λ is 27.9 × 10⁻¹⁶ Ω m² in the ab plane and 29.7 along c, with a harmonic mean of 28.5.", "The remaining notes are on the crystal's structure and ground state.", "The ground state's moments on uranium are the spins alone, without the orbital moments that spin–orbit coupling brings. The real moments on uranium, and their order, may be quite different, and in many such metals they vanish.", "The magnetic order is undecided, since the lowest states are too close to rank with confidence.", "In its magnetic order, a distortion strains the crystal by up to 0.2%, which is averaged out in the structure that is given."]}, "run_times": {"this_property": ["r²SCAN single point with band energies, 39 runs (16 atoms, 360 k-points, spin-polarised): from 51 s (bands at 58 k-points) to 6.3 min (bands at 327 k-points) on 16 vCPUs, summing to 90 min.", "BoltzTraP2, band interpolation and Boltzmann transport, 5 runs (16 atoms, 20 bands): from 5 s (58 irreducible k-points) to 50 s (2,389 irreducible k-points) on 4 vCPUs (AMD EPYC), summing to 77 s.", "BoltzTraP2, band interpolation and Boltzmann transport (16 atoms, 20 bands, 6,540 irreducible k-points): 2.3 min on 32 vCPUs (Intel Xeon).", "Together these used 25 vCPU-hours."]}}